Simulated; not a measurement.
{"formula": "Ba5Sb2O10", "space_group": "Cmc2_1", "property": "phonon spectrum", "method": {"name": "harmonic phonons by finite displacements in r²SCAN", "program": "Our DFT code for the forces and phonopy 4.13 for the interpolation, with our own scripts for the force constants and sums", "known_error": "In our tests of r²SCAN, 11 of 136 crystals with a measured structure had an imaginary mode, and in 7 crystals whose lowest mode was at 20i to 73i cm⁻¹, VASP's lay within 9 cm⁻¹ of it."}, "notes": ["The force constants are from frozen waves at 6 distinct wavevectors, on a superlattice that is at least 12 Å across.", "The LO–TO splitting is from Born charges and ε∞ found by perturbation theory in our DFT code with r²SCAN.", "The zone's boundary is listed only where a wave doubles the cell.", "The dispersion's lines are in the reciprocal axes of the conventional cell, and run from Γ up to the wave that doubles the primitive cell. A point with * is interpolated, which is least sure for the lowest branches, and can make a real mode imaginary. At ζ = 0 the longitudinal modes have their shift for that direction. Only the lowest and the highest modes are listed, and … stands for the rest.", "A negative frequency is an imaginary one.", "Wavevectors q are in the reciprocal axes of the conventional cell. After ≡ comes the shortest equivalent one.", "The values leave out spin–orbit coupling.", "The remaining notes are on the crystal's structure and ground state.", "The gap in r²SCAN is typically 20 to 30% too narrow, by our tests."], "caution": "Some of these results are doubtful; see the notes after them.", "values": {"has_imaginary_modes": true, "most_imaginary_frequency_cm-1": -68, "most_imaginary_at": "q = (1, 0, 0) ≡ (0, 1, 0)", "highest_frequency_cm-1": 735, "optical_frequencies_at_gamma_cm-1": [-64, -60, 14, 36, 36, 46, 46, 53, 61, 69, 74, 75, 79, 81, 82, 87, 87, 88, 90, 92, 93, 96, 100, 102, 103, 107, 107, 107, 109, 112, 115, 119, 119, 122, 123, 128, 128, 130, 134, 143, 144, 146, 162, 180, 180, 181, 182, 208, 210, 210, 215, 221, 224, 225, 228, 277, 279, 287, 291, 297, 301, 302, 303, 305, 308, 314, 377, 378, 378, 379, 380, 385, 394, 396, 427, 427, 429, 430, 464, 476, 476, 476, 477, 535, 579, 599, 600, 623, 623, 627, 629, 633, 633, 639, 639, 702, 723, 729, 735], "frequencies_at_zone_boundary_cm-1": {"q = (1, 0, 0) ≡ (0, 1, 0)": [-68, -64, 50, 53, 53, 54, 61, 65, 66, 67, 71, 72, 73, 74, 75, 79, 80, 81, 82, 84, 87, 90, 90, 92, 97, 97, 109, 111, 111, 112, 115, 117, 117, 122, 127, 128, 132, 136, 143, 144, 145, 154, 156, 157, 169, 169, 195, 195, 210, 213, 221, 224, 228, 230, 240, 240, 242, 244, 261, 270, 274, 277, 288, 291, 293, 303, 310, 322, 331, 349, 360, 369, 382, 383, 384, 390, 429, 429, 434, 437, 457, 464, 473, 473, 487, 489, 536, 542, 588, 589, 623, 624, 639, 639, 663, 664, 685, 685, 692, 697, 715, 718], "q = (1, 0, 1/2) ≡ (0, 1, 1/2)": [-66, -66, 52, 52, 54, 54, 63, 63, 66, 66, 73, 73, 74, 74, 76, 76, 81, 81, 83, 83, 88, 88, 89, 89, 96, 96, 109, 109, 113, 113, 116, 116, 118, 118, 131, 131, 134, 134, 142, 142, 149, 149, 157, 157, 169, 169, 195, 195, 213, 213, 222, 222, 226, 226, 240, 240, 244, 244, 266, 266, 276, 276, 292, 292, 293, 293, 320, 320, 336, 336, 367, 367, 384, 384, 386, 386, 429, 429, 435, 435, 461, 461, 473, 473, 488, 488, 539, 539, 588, 588, 623, 623, 639, 639, 663, 663, 685, 685, 695, 695, 716, 716], "q = (0, 0, 1/2)": [-62, -62, 8, 8, 21, 21, 39, 39, 49, 49, 60, 60, 65, 65, 75, 75, 82, 82, 87, 87, 91, 91, 92, 92, 100, 100, 104, 104, 105, 105, 109, 109, 113, 113, 117, 117, 122, 122, 128, 128, 128, 128, 145, 145, 173, 173, 180, 180, 182, 182, 210, 210, 211, 211, 224, 224, 225, 225, 278, 278, 288, 288, 300, 300, 302, 302, 311, 311, 369, 369, 378, 378, 380, 380, 392, 392, 427, 427, 429, 429, 463, 463, 476, 476, 478, 478, 579, 579, 600, 600, 623, 623, 628, 628, 633, 633, 639, 639, 725, 725, 733, 733], "q = (1/2, 1/2, 0)": [-36, 15, 44, 48, 50, 54, 68, 69, 70, 73, 73, 74, 76, 77, 78, 79, 81, 81, 84, 86, 88, 93, 94, 97, 99, 107, 108, 109, 112, 114, 114, 119, 120, 126, 127, 129, 130, 139, 141, 142, 144, 151, 157, 161, 174, 175, 188, 188, 206, 210, 217, 224, 229, 229, 234, 236, 245, 247, 259, 266, 277, 281, 291, 297, 297, 304, 306, 320, 329, 344, 358, 367, 378, 385, 388, 390, 430, 431, 434, 437, 458, 464, 464, 467, 499, 500, 528, 535, 588, 589, 629, 630, 631, 632, 667, 669, 686, 689, 693, 696, 711, 715], "q = (1/2, 1/2, 1/2)": [-25, -25, 46, 46, 52, 52, 68, 68, 72, 72, 74, 74, 77, 77, 78, 78, 82, 82, 86, 86, 89, 89, 96, 96, 101, 101, 109, 109, 113, 113, 116, 116, 122, 122, 130, 130, 136, 136, 141, 141, 150, 150, 155, 155, 176, 176, 188, 188, 208, 208, 220, 220, 230, 230, 234, 234, 247, 247, 261, 261, 279, 279, 293, 293, 301, 301, 318, 318, 333, 333, 364, 364, 382, 382, 388, 388, 430, 430, 435, 435, 462, 462, 465, 465, 500, 500, 532, 532, 589, 589, 629, 629, 632, 632, 668, 668, 688, 688, 694, 694, 713, 713]}, "dispersion_cm-1": {"(ζ, 0, 0)": {"ζ = 0": [-64, -31, 0, 0, 0, 14, 36, 43, 46, 46, 53, 61, 69, 74, 75, 79, 81, "…", 691, 702, 723, 729, 735], "ζ = 1/2*": [-35, 18, 48, 48, 50, 50, 67, 68, 73, 74, 74, 75, 78, 79, 80, "…", 690, 694, 696, 710, 713], "ζ = 1": [-68, -64, 50, 53, 53, 54, 61, 65, 66, 67, 71, 72, 73, 74, 75, "…", 685, 692, 697, 715, 718]}, "(0, ζ, 0)": {"ζ = 0": [-64, -60, 0, 0, 0, 14, 36, 36, 46, 46, 53, 63, 69, 74, 75, 79, 81, "…", 686, 702, 726, 729, 735], "ζ = 1/2*": [-65, -64, 33, 35, 43, 49, 55, 59, 60, 64, 66, 68, 71, 77, 78, "…", 685, 700, 712, 723, 724], "ζ = 1": [-68, -64, 50, 53, 53, 54, 61, 65, 66, 67, 71, 72, 73, 74, 75, "…", 685, 692, 697, 715, 718]}, "(0, 0, ζ)": {"ζ = 0": [-64, -60, 0, 0, 0, 14, 36, 36, 46, 47, 53, 61, 74, 75, 75, 79, 81, "…", 639, 723, 728, 730, 735], "ζ = 1/4*": [-63, -61, 4, 10, 12, 26, 30, 37, 43, 52, 58, 60, 69, 72, 75, "…", 639, 724, 727, 732, 735], "ζ = 1/2": [-62, -62, 8, 8, 21, 21, 39, 39, 49, 49, 60, 60, 65, 65, 75, 75, 82, 82, 87, 87, 91, 91, 92, 92, 100, 100, 104, 104, 105, 105, "…", 628, 628, 633, 633, 639, 639, 725, 725, 733, 733]}}, "density_of_states": {"bin_width_cm-1": 40, "percent_of_modes": [1, 12, 18, 10, 5, 8, 4, 7, 2, 6, 4, 4, 2, 2, 2, 4, 3, 4, 1], "percent_imaginary": 1.8}, "mean_frequency_cm-1": null, "zero_point_energy_meV_per_atom": null, "vibrational_entropy_J_per_K_mol_atoms": null, "isochoric_heat_capacity_J_per_K_mol_atoms": null}, "structure": {"cell": {"a": 6.085, "b": 10.578, "c": 18.121}, "sites": [["Ba", "4a", 0, 0.0019, 0], ["Ba", "4a", 0, 0.0066, 0.2619], ["Ba", "4a", 0, 0.3175, 0.1107], ["Ba", "4a", 0, 0.3294, 0.8813], ["Ba", "4a", 0, 0.3406, 0.6514], ["Sb", "4a", 0, 0.3304, 0.4596], ["Sb", "4a", 0, 0.3422, 0.3015], ["O", "4a", 0, 0.0682, 0.1305], ["O", "4a", 0, 0.1937, 0.3743], ["O", "4a", 0, 0.4806, 0.5205], ["O", "4a", 0, 0.4933, 0.7548], ["O", "8b", 0.2154, 0.4075, 0.3836], ["O", "8b", 0.2323, 0.2403, 0.5099], ["O", "8b", 0.2423, 0.2755, 0.2444]], "relaxed_in": "r²SCAN", "starting_structure": "a guess, made by putting other elements into another crystal's structure, and relaxing or resizing it with learned potentials"}, "ground_state": {"method": "r²SCAN", "program": "our DFT code", "energy_above_hull_meV_per_atom": 0, "magnetic_order": "none"}, "notes_on_the_results": {"notes": ["There are imaginary modes at 6 of the 6 wavevectors that were calculated. The lowest calculated mode is 68i cm⁻¹ at the zone-boundary point q = (1, 0, 0) ≡ (0, 1, 0). It has 63% of its kinetic energy on O and 35% on Ba, and moves the atoms mostly along a. O moves furthest. So the crystal would distort at 0 K, unless zero-point motion prevents it. Heat can make such a structure stable, which harmonic phonons can't show.", "The optical frequencies at Γ are without the shift of the longitudinal modes, which takes none above the highest.", "The sums over the modes don't count as values, since they need every mode to be real. With every imaginary mode, which is 1.8% of all, taken as a real one of the same size, the sums over the zone give a mean frequency of 273 cm⁻¹, a zero-point energy of 50.8 meV per atom, and at 298 K an entropy of 28.2 and a heat capacity of 20.8 J/(K·mol of atoms). The lowest gap in the spectrum runs from 579 to 587 cm⁻¹."]}, "run_times": {"this_property": ["Our DFT code, r²SCAN single point, 259 runs: from 19 s (34 atoms, 64 k-points) to 3.6 min (68 atoms, 32 k-points) on 16 vCPUs, summing to 5.9 h.", "Our DFT code, r²SCAN DFPT permittivity and Born charges with their ground state (34 atoms, 24 k-points, further k-points of its own for the field's response): 65 s on 16 vCPUs (Intel Xeon).", "phonopy, phonon spectrum and thermal properties from given force constants (34 atoms): 18 s on 4 vCPUs (Intel Xeon).", "phonopy, phonon density of states from given force constants (34 atoms): 4 s on 4 vCPUs (Intel Xeon).", "phonopy, phonon dispersion from given force constants (34 atoms): 2 s on 4 vCPUs (Intel Xeon).", "Together these used 95 vCPU-hours."]}}